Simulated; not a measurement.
{"series": "Paramagnetic Cu on a cation's site, where that cation's formal charge and the defect's charge add to +6, with S = 5/2", "what_changes": "the host or the site, and with them perhaps the atom that holds the spin", "about": "These values are gathered from the members' own records, and the series may have further members that aren't given here. A pair of members is compared in the methods that have both. The methods disagree on it if two put it in opposite orders, each by more than any stated margin, and it's otherwise too close to tell if one is within that margin. Signs are counted likewise. A percentage is null where the mean size is within the margin. Agreement between methods doesn't show that they're right.", "quantities": [{"quantity": "the isotropic hyperfine coupling of ⁶³Cu, in MHz", "methods_and_checks": ["These are calculated by DFT in VASP, in HSE06, a dielectric-dependent PBE0, r²SCAN and PBEsol, all at HSE06's static structure, with no spin–orbit coupling. Even in the hybrids, a small isotropic part can be off by tens of per cent or more for that reason, as each record's tests on radicals show. Each cell has one k-point. For the same spin density a coupling goes as 1/S. Against measured couplings, HSE06's median error in size was 7% for nuclei other than transition-metal guests' own, which passed our check, and 39% for those, which missed it: d³ and d⁵ ions were too small, and the d⁷ and d⁸ ions of Co, Ni and Cu too large."], "members": [{"member": "Cu_Ti(+2) in anatase TiO₂", "note": "the PAW file's error in its metal's a is large; perhaps not the lowest state", "HSE06": -142.0, "DD-PBE0": -129.0, "r²SCAN": -126.0, "PBEsol": -96.2}, {"member": "Cu_Ti(+2) in rutile TiO₂", "note": "the PAW file's error in its metal's a is large; perhaps not the lowest state", "HSE06": -143.0, "DD-PBE0": -125.0, "r²SCAN": -126.0, "PBEsol": -91.1}], "agreement": {"margin": 1.0, "all methods": {"on_each_member's_sign": {"agree": 2, "disagree": 0}, "on_each_pair's_order": {"agree": 0, "disagree": 0, "too_close_to_tell": 1}}, "DD-PBE0 against HSE06": {"on_each_member's_sign": {"agree": 2, "disagree": 0}, "on_each_pair's_order": {"agree": 0, "disagree": 0, "too_close_to_tell": 1}, "mean_difference": 15.5, "mean_absolute_difference_as_percent_of_the_mean_size": 10.9, "mean_absolute_difference_in_changes_between_members_as_percent_of_their_mean_size": null}, "r²SCAN against HSE06": {"on_each_member's_sign": {"agree": 2, "disagree": 0}, "on_each_pair's_order": {"agree": 0, "disagree": 0, "too_close_to_tell": 1}, "mean_difference": 16.5, "mean_absolute_difference_as_percent_of_the_mean_size": 11.6, "mean_absolute_difference_in_changes_between_members_as_percent_of_their_mean_size": null}, "PBEsol against HSE06": {"on_each_member's_sign": {"agree": 2, "disagree": 0}, "on_each_pair's_order": {"agree": 0, "disagree": 0, "too_close_to_tell": 1}, "mean_difference": 48.9, "mean_absolute_difference_as_percent_of_the_mean_size": 34.3, "mean_absolute_difference_in_changes_between_members_as_percent_of_their_mean_size": null}}}, {"quantity": "the net spin in the space that is nearer to the guest than to any other atom, in electrons", "methods_and_checks": ["These are calculated by DFT in VASP, in HSE06, a dielectric-dependent PBE0, r²SCAN and PBEsol, all at HSE06's static structure, with no spin–orbit coupling. Even in the hybrids, a small isotropic part can be off by tens of per cent or more for that reason, as each record's tests on radicals show. Each cell has one k-point. For the same spin density a coupling goes as 1/S. Against measured couplings, HSE06's median error in size was 7% for nuclei other than transition-metal guests' own, which passed our check, and 39% for those, which missed it: d³ and d⁵ ions were too small, and the d⁷ and d⁸ ions of Co, Ni and Cu too large."], "members": [{"member": "Cu_Ti(+2) in anatase TiO₂", "note": "the PAW file's error in its metal's a is large; perhaps not the lowest state", "HSE06": 1.082, "DD-PBE0": 1.035, "r²SCAN": 1.022, "PBEsol": 0.955}, {"member": "Cu_Ti(+2) in rutile TiO₂", "note": "the PAW file's error in its metal's a is large; perhaps not the lowest state", "HSE06": 1.096, "DD-PBE0": 1.036, "r²SCAN": 1.032, "PBEsol": 0.951}], "agreement": {"margin": 0.02, "all methods": {"on_each_member's_sign": {"agree": 2, "disagree": 0}, "on_each_pair's_order": {"agree": 0, "disagree": 0, "too_close_to_tell": 1}}, "DD-PBE0 against HSE06": {"on_each_member's_sign": {"agree": 2, "disagree": 0}, "on_each_pair's_order": {"agree": 0, "disagree": 0, "too_close_to_tell": 1}, "mean_difference": -0.0535, "mean_absolute_difference_as_percent_of_the_mean_size": 4.9, "mean_absolute_difference_in_changes_between_members_as_percent_of_their_mean_size": null}, "r²SCAN against HSE06": {"on_each_member's_sign": {"agree": 2, "disagree": 0}, "on_each_pair's_order": {"agree": 0, "disagree": 0, "too_close_to_tell": 1}, "mean_difference": -0.062, "mean_absolute_difference_as_percent_of_the_mean_size": 5.7, "mean_absolute_difference_in_changes_between_members_as_percent_of_their_mean_size": null}, "PBEsol against HSE06": {"on_each_member's_sign": {"agree": 2, "disagree": 0}, "on_each_pair's_order": {"agree": 0, "disagree": 0, "too_close_to_tell": 1}, "mean_difference": -0.136, "mean_absolute_difference_as_percent_of_the_mean_size": 12.5, "mean_absolute_difference_in_changes_between_members_as_percent_of_their_mean_size": null}}}]}